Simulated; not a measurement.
{"property": "segregation of a dopant, solute or vacancy to a planar fault", "host": "SiC", "host_structure": "zinc-blende", "fault": "coherent twin boundary on (1 1 1)", "guest": "Te on a site of Si, neutral", "series": ["Guests on sites of Si at the coherent twin boundary on (1 1 1) in zinc-blende SiC"], "definition": "A segregation energy is that of the cell with the guest at a site, less that with it at the reference, 8.5 Å from the fault's middle. A negative one means that the fault binds the guest. The twin is a rotated one, which keeps the crystal's polarity. The record is for this charge alone, which needn't be the stable one.", "method": "r²SCAN in our DFT code, with plane waves and PAW, in a fixed periodic cell of 336 sites, in which the faults lie 18 Å apart and the guest 10.7 Å from its images. The learned potential PET-MAD, which knows no charge, relaxed 24 starts, with the guest or its neighbours pushed off each site. r²SCAN relaxed every atom, from each ideal site, and from six pushes of the guest or a neighbour, shaken and without symmetry. The plane waves faded out smoothly about a cutoff of 390 eV, with Gaussian smearing of 0.01 eV, and energies are taken to zero width. The k-mesh was 2×2×1, shifted off Γ. Our DFT code's search for lower electronic states ran on each final structure, and included magnetic ones. HSE06 and PBEsol repeated the main sites as single points on r²SCAN's structures, at 390 and 390 eV. The structures were scaled by 1.000 for PBEsol, which brings the pure host to that functional's own volume. As one of a random few per cent, r²SCAN's single points were repeated in VASP 6.6.1, at 520 eV and from our DFT code's moments. There is no spin–orbit coupling, and no vibration or temperature. Neighbours are listed out to 2.30 Å, or to 1.22 times the nearest one's distance if that is more.", "known_errors": "No segregation energy has been checked against a measurement. Wider or longer cells moved ten guests' energies by 0.003 eV (3%) on average, and at most by 0.019. A search with about three times the starts, and harder shakes, changed one of 32 cases drawn at random by over 0.01 eV: an interstitial H, by 0.08. None of those guests had a lone pair.", "doubts": ["Some of these results are doubtful; see the notes after them."], "lowest_site_near_the_fault": {"height_ang": 4.09, "segregation_energy_eV": {"r2SCAN": 0.168, "HSE06": 0.127, "PBEsol": 0.387, "r2SCAN in VASP": 0.191}}, "sites": [{"height_ang": -0.95, "r2SCAN": {"without_the_guest": {"stacking": "hexagonal", "neighbours_ang": "3 C at 1.888, 1 C at 1.893", "bader_charge_e": 2.88}, "neighbours_ang": "3 C at 2.091, 1 C at 2.251", "move_off_the_site_ang": 0.34, "bader_charge_e": 1.23, "gap_on_a_mesh_that_misses_the_band_edges_eV": 0.35}}, {"height_ang": 1.57, "segregation_energy_eV": {"r2SCAN": 0.342, "HSE06": 0.309, "PBEsol": 0.537, "r2SCAN in VASP": 0.371}, "r2SCAN": {"without_the_guest": {"stacking": "cubic", "neighbours_ang": "4 C at 1.885", "bader_charge_e": 2.9}, "neighbours_ang": "1 C at 2.101, 2 C at 2.117, 1 C at 2.195", "move_off_the_site_ang": 0.32, "bader_charge_e": 1.28, "gap_on_a_mesh_that_misses_the_band_edges_eV": 0.34}}, {"height_ang": -3.47, "r2SCAN": {"without_the_guest": {"stacking": "cubic", "neighbours_ang": "4 C at 1.886", "bader_charge_e": 2.89}, "neighbours_ang": "3 C at 2.077, 1 C at 2.241", "move_off_the_site_ang": 0.32, "bader_charge_e": 1.25, "gap_on_a_mesh_that_misses_the_band_edges_eV": 0.42}}, {"height_ang": 4.09, "segregation_energy_eV": {"r2SCAN": 0.168, "HSE06": 0.127, "PBEsol": 0.387, "r2SCAN in VASP": 0.191}, "r2SCAN": {"without_the_guest": {"stacking": "cubic", "neighbours_ang": "4 C at 1.886", "bader_charge_e": 2.89}, "neighbours_ang": "2 C at 2.085, 1 C at 2.089, 1 C at 2.229", "move_off_the_site_ang": 0.32, "bader_charge_e": 1.25, "gap_on_a_mesh_that_misses_the_band_edges_eV": 0.36}}, {"height_ang": 6.6, "segregation_energy_eV": {"r2SCAN": 0.036}, "r2SCAN": {"without_the_guest": {"stacking": "cubic", "neighbours_ang": "4 C at 1.886", "bader_charge_e": 2.89}, "neighbours_ang": "4 C at 2.056", "move_off_the_site_ang": 0.01, "bader_charge_e": 1.54, "gap_on_a_mesh_that_misses_the_band_edges_eV": 0.0}}, {"height_ang": -8.5, "role": "the reference", "stands_at_eV": 0.0, "r2SCAN": {"without_the_guest": {"stacking": "cubic", "neighbours_ang": "4 C at 1.886", "bader_charge_e": 2.89}, "neighbours_ang": "4 C at 2.056", "move_off_the_site_ang": 0.01, "bader_charge_e": 1.54, "gap_on_a_mesh_that_misses_the_band_edges_eV": 0.0}}], "change_in_the_fault's_energy_for_each_percent_of_those_sites_mJ_per_m2": {"about": "It's an estimate for dilute guests spread at random, with no segregation. One part sums the energies on the 4 atomic planes of Si nearest the fault, and is uncertain by about 2.8, from the reference alone. The other is from the fault's own stress, as each per cent changes the lattice by +0.133%, taken as alike along all axes.", "r2SCAN": 20.4, "its_parts": {"from_the_sites": 19.6, "from_the_lattice": 0.8}}, "relaxation_volume_at_the_reference_from_the_cell's_pressure_r2SCAN_ang3": 8.2, "clean_fault_r2SCAN": {"energy_mJ_per_m2": -2.4, "expansion_along_the_normal_ang": 0.007, "volume_for_each_site_ang3": 10.34}, "perfect_crystal_r2SCAN": {"space_group": "F-43m (216)", "unstrained_cell_to_which_the_indices_refer": {"a_ang": 4.356, "b_ang": 4.356, "c_ang": 4.356, "alpha": 90.0, "beta": 90.0, "gamma": 90.0}, "bulk_modulus_at_fixed_shape_and_sites_GPa": 227, "unstrained_gap_eV": 1.72}, "structures_r2SCAN": {"about": "The atoms are those nearest the guest, in Å from it, with z along the fault's normal.", "cell_ang": [[9.241, -5.336, 0.0], [0.0, 10.671, 0.0], [0.0, 0.0, 35.227]], "at_a_height_of_-0.95_ang": ["Te 0.000 0.000 0.000", "C 1.791 1.034 -0.306", "C 0.002 -2.069 -0.305", "C -1.791 1.036 -0.306", "C 0.000 0.000 2.251", "Si 0.001 -1.793 -2.207", "Si -1.553 0.897 -2.207", "Si 1.554 0.897 -2.208", "Si -1.577 -2.743 0.361", "Si -3.164 0.006 0.361", "Si 3.165 0.005 0.361", "Si 1.587 2.739 0.361", "Si 1.579 -2.743 0.361", "Si -1.586 2.739 0.361", "C -1.552 -0.896 -2.803", "C 1.553 -0.896 -2.803", "C 0.000 1.793 -2.803", "Si 1.553 0.897 2.854", "Si 0.001 -1.793 2.854", "Si -1.552 0.897 2.854"], "at_the_reference": ["Te 0.000 0.000 0.000", "C 0.013 0.007 2.056", "C 1.681 0.970 -0.681", "C -0.008 -1.936 -0.692", "C -1.681 0.961 -0.692", "Si -1.580 -0.912 2.563", "Si 1.586 -2.717 0.009", "Si -1.560 2.732 0.009", "Si -1.589 -2.719 0.008", "Si -3.149 -0.017 0.008", "Si 1.563 2.736 0.013", "Si 3.151 -0.014 0.013", "Si 1.560 0.900 -2.587", "Si 1.599 -0.912 2.565", "Si 0.010 1.840 2.565", "Si -0.006 -1.807 -2.592", "Si -1.568 0.898 -2.592"]}, "notes_on_the_results": {"doubts": ["In HSE06 our DFT code warned of excitonic_instability. That is a numerical caution on a cell with little or no gap, and not a finding.", "The two farthest sites differ by 0.036 eV, or 11% of the largest energy near the fault, so the reference is that uncertain.", "At some sites the cell has almost no gap, so a level is partly filled, and the guest needn't have the cell's charge.", "The lowest form found isn't the same at every site, so a lower one may have been missed at some."]}, "run_times": ["r²SCAN relaxation of the perfect crystal, in our DFT code (2 atoms): 8 s on 8 vCPUs (AMD EPYC).", "r²SCAN relaxation of a fault, with single points of it and of the perfect crystal, in our DFT code (28 atoms): 40 s on 16 vCPUs (AMD EPYC).", "a search of a guest's sites and forms on the learned potential PET-MAD (336 atoms): 238 s on 16 vCPUs (AMD EPYC).", "r²SCAN runs of the wide cell without a guest, in our DFT code, 2 runs (336 atoms): 27 to 84 s each on 16 vCPUs (AMD EPYC, AMD EPYC 9755).", "r²SCAN relaxation and single point of a guest at one site, in our DFT code, 42 runs (336 atoms): 362 to 1,140 s each on 16 vCPUs (AMD EPYC, Intel Xeon).", "HSE06 single points on r²SCAN's structures, in our DFT code (336 atoms): 1,984 s on 32 vCPUs (Intel Xeon).", "PBEsol search for the perfect crystal's volume, in our DFT code (2 atoms): 3 s on 8 vCPUs (AMD EPYC).", "PBEsol single points on r²SCAN's structures, in our DFT code, 4 runs (336 atoms): 211 to 758 s each on 16 vCPUs (AMD EPYC, Intel Xeon)."]}